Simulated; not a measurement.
{"formula": "Eu4Mg3H14", "space_group": "P-62m", "property": "effective masses", "method": {"name": "r²SCAN without spin–orbit coupling or phonons, as the bare bands' conductivity masses, averaged over each edge's carriers at 300 K", "program": "The DFT code and BoltzTraP2 26.3.1", "known_error": "We have no test on magnets or on bands as narrow as its holes', whose masses depend strongly on the functional, and whose real carriers often hop as small polarons."}, "notes": ["A carrier's mass is the harmonic mean over directions.", "The distance to the next band is the least at one k-point, among the states within 0.1 eV of the edge.", "A density-of-states mass is that of one band with both spins which would hold as many carriers.", "Spin–orbit coupling on its heavy atoms can change the masses markedly.", "The moments are held in their order, which a real crystal may have lost at 300 K. Another order, even of nearly the same energy, can halve or double a heavy mass.", "Values are capped at 50 mₑ. A heavier mass is only rough, and the interpolation's noise can make it far too light.", "r²SCAN puts europium's filled 4f states too high, so the holes here may be theirs where a real crystal's aren't.", "Coordinates of k are in the reciprocal axes of the conventional cell.", "The remaining notes are on the crystal's structure and ground state.", "r²SCAN can make the volume of a compound of divalent Eu 5% too small.", "r²SCAN puts europium's filled 4f states too high, so the real gap may be much wider than r²SCAN's.", "r²SCAN can choose the wrong magnetic order, or give one to a crystal that really has none."], "caution": "Some of these results are doubtful; see the notes after them.", "values": {"electron_mass_mₑ": 1.1, "electron_masses_by_direction_mₑ": {"in the ab plane": 1.6, "along c": 0.69}, "electron_density_of_states_mass_mₑ": 2.4, "effective_density_of_conduction_states_at_300_K_per_cm3": 9.2e+19, "conduction_bottom_at": "M", "distance_to_the_next_conduction_band_of_its_spin_eV": 0.0, "distance_to_the_conduction_bottom_of_the_other_spin_eV": 0.51, "hole_mass_mₑ": "over 50", "hole_masses_by_direction_mₑ": {"in the ab plane": 45, "along c": "over 50"}, "hole_density_of_states_mass_mₑ": 36, "effective_density_of_valence_states_at_300_K_per_cm3": 5.5e+21, "valence_top_at": "near k = (0.3, 0.26, 0.5)", "distance_to_the_next_valence_band_of_its_spin_eV": 0.0, "distance_to_the_valence_top_of_the_other_spin_eV": 2.47}, "structure": {"cell": {"a": 6.406, "c": 7.007}, "sites": [["Eu", "2c", "1/3", "2/3", 0], ["Eu", "2e", 0, 0, 0.2379], ["Mg", "3g", 0.4564, 0, 0.5], ["H", "2d", "1/3", "2/3", 0.5], ["H", "3f", 0.7354, 0, 0], ["H", "3g", 0.7659, 0, 0.5], ["H", "6i", 0.3884, 0, 0.2306]], "relaxed_in": "r²SCAN", "starting_structure": "a guess, made by putting other elements into another crystal's structure, and relaxing or resizing it with learned potentials"}, "ground_state": {"method": "r²SCAN", "program": "dft", "energy_above_hull_meV_per_atom": 3, "magnetic_order": "ferromagnetic"}, "notes_on_the_results": {"notes": ["Holes, whose edge lies at a point near k = (0.3, 0.26, 0.5): 45.4 mₑ in the ab plane and 65 along c, with a harmonic mean of 50. Their density-of-states mass, that of one band with both spins which would hold as many carriers as all their valleys do, is 36.3 mₑ. At the edge's own wavevector, the next band of its spin lies 0.01 eV lower. Among the states within 0.1 eV of the edge, that vertical distance falls to zero. The other spin's edge lies about 2.47 eV lower.", "HSE06 puts the conduction bottom near k = (0.37, 0.24, 0.5), so the electrons' masses may differ from these.", "HSE06 puts the valence top near k = (0.37, 0.24, 0.5), so the holes' masses may differ from these.", "The gap of these bands, 0.67 eV, is well under HSE06's, 2.20, so their edges may be other states than the real ones, or have other shapes."]}, "run_times": {"this_property": ["r²SCAN single point with band energies, 6 runs (21 atoms, 6×6×6 k-mesh, spin-polarised): from 19 s (bands at 1 k-point) to 1.9 min (bands at 320 k-points) on 16 vCPUs (Intel Xeon), summing to 5.0 min.", "BoltzTraP2, band interpolation and Boltzmann transport (21 atoms, 32 bands, 373 irreducible k-points): 10 s on 4 vCPUs (AMD EPYC).", "Together these used 80 vCPU-minutes."]}}